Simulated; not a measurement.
{"material": "Cmcm TiSi₂(010) on P2₁/c NdS₂(100)", "family": "metals on semiconductors and insulators", "design": {"substrate": "NdS2", "film": "TiSi2 Cmcm", "fit": 1}, "method": "One abrupt interface between two stoichiometric slabs in vacuum, at 0 K, with the film strained to the substrate. Indices are on the axes of each space group's standard setting. Each crystal was relaxed beforehand in r²SCAN+rVV10 in VASP. The learned potential PET-MAD ranked its faces and endings, and with D3 chose the arrangement, and but for magnetic metals and some other magnets set the film's thinning and inner displacements and each slab's far face, which DFT holds as they are. r²SCAN+rVV10 in our DFT code (PAW, 480 eV, dipole correction) relaxed up to 6 Å on each side of the interface, and the same atoms of each slab alone, for up to three pairs of endings. The values are those of the pair with the highest work of separation less the cost of its two cuts, which is the potential's less what the bare slabs gain in DFT. Band edges are those of the unstrained bulk crystals in HSE06, plus any spin–orbit shift from r²SCAN in VASP, lined up by the atoms' potentials in each slab's middle, and followed to the interface along any field there.", "check_against_measurements": {"summary": "The barriers were compared with published measurements on 249 pairs, whatever face was measured and with a pair's two barriers related by its measured gap, and were 0.45 eV off for electrons and 0.53 for holes (root mean square), with the largest misses on wide gaps. Their differences between two substrates under one metal beat predicting none, though for electrons only narrowly without the gaps of over 5 eV, but those between two metals on one substrate didn't: they were 0.44 eV off against 0.38, though 70% of those measured at 0.2 eV or more had the right sign. The works were compared with those of 62 pairs, mostly from liquid drops on ceramics or glass and then raised by 28% (the median by which the solid metals' calculated surface energies exceed their liquids' measured surface tensions), and were 0.76 J/m² too high on average, most of all on nitrides, SiC and diamond, and their differences were worse than predicting none (1.04 against 0.54 J/m²). The dipole is unchecked. Where two metals' barriers were calculated to differ by 0.65 eV or more, the measured difference was typically a third of that, so a ranking of metals is the calculation's, and may not hold in real contacts. The 25 electron barriers that were calculated at 0.6 eV or less, with 1.5 eV or more for holes, were 0.5 eV too low on average. About a fifth of the library was added after this comparison: most of its magnets, ordered alloys and semimetals, every crystal of over 24 atoms, and those with Pr, Nd or a noble gas. Eleven electron barriers with those metals, seven of them Cr's, were then 0.77 eV off, or 0.43 without Cr on BN, which was 2.2 eV too low. Three more were stopped unfinished.", "properties": {"electron barrier": {"bar": "missed, with an error in a change of substrate of 0.63 eV, against a bar of 0.40 and 1.31 for predicting no change", "least_change_taken_as_resolved": "0.65 eV"}, "hole barrier": {"bar": "missed, with an error in a change of substrate of 0.80 eV, against a bar of 0.40 and 1.71 for predicting no change", "least_change_taken_as_resolved": "0.8 eV"}}, "failed": {"a barrier's change between two metals on one substrate": "an error of 0.44 eV, against a bar of 0.40 and 0.38 for predicting no change", "work of separation": "an error in a change of 1.04 J/m², against a bar of 0.45 and 0.54 for predicting no change"}}, "known_limit": "Against measurements of liquid metals on crystals with a gap, this method's works of separation did worse than predicting no change. They are those of ideal, clean faces, and can be many times the measured ones, above all on diamond, SiC and nitrides.", "warnings": ["The 4f electrons of Nd are held in the core, as for a trivalent atom, by pslibrary's PAW files with an added f projector that was set by agreement with VASP.", "In real NdS₂, 4f levels can lie inside this gap, which may then be narrower, and neither code has them.", "Nothing tests how far the two crystals would react in time, or whether this interface could be grown. Other faces, endings or oxygen contents can give very different values."], "caution": "Some of these results are doubtful; see the notes after them.", "substrate": {"formula": "NdS2", "space_group": "P2_1/c", "lattice_lengths_A": [8.099, 4.035, 8.038], "face": "(100)", "cells_in_the_ending": 1, "outer_planes_before_relaxing": "S₂, Nd₂ at 0.7 Å, S₄ at 3.0 Å", "on_the_relaxed_bare_face": "each element's outermost atom lies at a depth of 0.0 Å for S and 0.8 Å for Nd", "hse06_gap_eV": 1.02, "r2scan_rvv10_gap_without_spin_orbit_coupling_eV": 0.57, "spin_orbit_coupling_included": true, "bare_ionisation_energy_eV": 6.01, "bare_electron_affinity_eV": 4.99}, "film": {"formula": "TiSi2", "space_group": "Cmcm", "lattice_lengths_A": [3.522, 13.501, 3.563], "face": "(010)", "cells_in_the_ending": 1, "outer_planes_before_relaxing": "Ti, Si at 0.6 Å, Si at 2.2 Å, Ti at 2.8 Å", "on_the_relaxed_bare_face": "each element's outermost atom lies at a depth of 0.0 Å for Ti and 0.1 Å for Si", "note": "The lattice lengths are the unstrained crystal's, and the bare levels the strained film's.", "bare_work_function_eV": 3.69}, "fit": "5 cells of TiSi₂(010) on 2 of NdS₂(100), with [201] along [001], in 64.9 Å² and 132 atoms; the film is strained by +2.2% and +1.2% in the plane and −0.7% along its normal", "values": {"electron_barrier_eV": -0.34, "hole_barrier_eV": 1.36, "work_of_separation_J_per_m2": 1.42, "shortest_distance_across_A": 2.4, "interface_dipole_eV": -0.96}, "standard_errors": {"electron_barrier_eV": 0.34, "hole_barrier_eV": 0.34, "interface_dipole_eV": 0.34}, "definitions": {"electron_barrier_eV": "The substrate's conduction edge less the Fermi level.", "hole_barrier_eV": "The Fermi level less the substrate's valence edge.", "work_of_separation_J_per_m2": "The energy to part the interface into two relaxed slabs, with the film still strained.", "shortest_distance_across_A": "The shortest distance between an atom of the substrate and one of the film.", "interface_dipole_eV": "How far joining raises the film's levels against the substrate's, from where a common vacuum level puts them.", "standard_errors": "Rough allowances for tied endings, a field in a slab, charge in r²SCAN's bands or a semimetal's gap on the k-mesh. They aren't statistical, and leave out the method's own error."}, "search": ["the learned potential PET-MAD, with D3's dispersion, relaxed 30 placings of 3 pairs of endings, and has a work of separation of 1.55 J/m² for this one", "NdS₂ ends, before relaxing and in one cell of its face, in S₂, Nd₂ at 0.7 Å, S₄ at 3.0 Å", "TiSi₂ ends, before relaxing and in one cell of its face, in Ti, Si at 0.6 Å, Si at 2.2 Å, Ti at 2.8 Å", "the potential has no spin, and was given La in place of Nd"], "other_endings": ["in the same DFT with TiSi₂ ending in Si, Ti at 0.6 Å, Si₂ at 2.6 Å, which ranks 0.50 J/m² behind: electron barrier −0.26 eV, hole barrier 1.27 eV, dipole −0.47 eV and work of separation 0.87 J/m², with a bare work function of 4.27 eV for TiSi₂ and Si–S nearest across (its joined cell's furthest atom, of Si, moved 0.34 Å; less sure, for charge in r²SCAN's own bands and a negative barrier)", "in the same DFT with TiSi₂ ending in Si₂, Ti at 2.0 Å, Si at 2.6 Å, which ranks 0.61 J/m² behind: electron barrier −0.31 eV, hole barrier 1.33 eV, dipole +0.60 eV and work of separation 0.83 J/m², with a bare work function of 5.28 eV for TiSi₂ and Si–S nearest across (its joined cell's furthest atom, of Si, moved 0.31 Å; less sure, for charge in r²SCAN's own bands and a negative barrier)"], "bonding": "shortest distance across 2.40 Å (Ti–S, the film's atom first); contacts within 1.17 times their covalent radii and 0.7 Å of both atoms' shortest: Ti–S 9.2 per nm² at 2.40–2.77 Å, Ti–Nd 1.5 per nm² at 3.29 Å, Si–Nd 1.5 per nm² at 3.64 Å", "structure": {"cell_A": [[0.0, 8.038, 0.0], [-8.07, 0.0, 0.0], [0.0, 0.0, 50.4]], "symbols": "S S Nd Nd S S S S Nd Nd S S S S Nd Nd S S S S Nd Nd S S S S Nd Nd S S S S Nd Nd S S S S Nd Nd S S S S Nd Nd S S S S Nd Nd S S S S Nd Nd S S S S Nd Nd S S S S Nd Nd S S Si Si Ti Si Si Ti Si Si Ti Si Si Ti Si Si Ti Si Si Ti Si Si Ti Si Si Ti Si Si Ti Si Si Ti Si Si Ti Si Si Ti Si Si Ti Si Si Ti Si Si Ti Si Si Ti Si Si Ti Si Si Ti Si Si Ti Si Si Ti", "substrate_atoms": 72, "positions_from_the_learned_potential_A": [[-2.96, 1.01, 7.2], [-3.09, 5.04, 7.21], [-0.83, 2.97, 8.04], [-1.18, 6.99, 8.04], [-2.64, 3.16, 10.28], [-3.42, 7.18, 10.28], [-1.39, 4.87, 10.32], [-0.62, 0.85, 10.32], [-3.18, 5.05, 12.59], [-2.87, 1.04, 12.59], [-1.05, 7.02, 13.33], [-0.96, 3.01, 13.33], [-2.98, 1.0, 15.49], [-3.07, 5.02, 15.49], [-0.85, 2.97, 16.23], [-1.17, 6.99, 16.23], [-2.64, 3.15, 18.44], [-3.41, 7.17, 18.44], [-1.39, 4.88, 18.48], [-0.63, 0.86, 18.48], [-3.18, 5.06, 20.69], [-2.87, 1.04, 20.69], [-1.05, 7.03, 21.43], [-0.96, 3.01, 21.43], [-2.98, 1.01, 23.58], [-3.07, 5.02, 23.58], [-0.85, 2.98, 24.32], [-1.17, 6.99, 24.32], [-2.61, 3.15, 26.67], [-3.4, 7.19, 26.61], [-1.37, 4.9, 26.69], [-0.66, 0.89, 26.69], [-3.27, 5.09, 28.78], [-2.83, 1.05, 28.82], [-1.28, 6.97, 29.89], [-0.59, 2.84, 29.94], [-7.0, 1.01, 7.2], [-7.13, 5.04, 7.21], [-4.87, 2.97, 8.04], [-5.22, 6.99, 8.04], [-6.67, 3.16, 10.28], [-7.45, 7.18, 10.28], [-5.43, 4.87, 10.32], [-4.66, 0.85, 10.32], [-7.22, 5.05, 12.59], [-6.9, 1.04, 12.59], [-5.09, 7.02, 13.33], [-5.0, 3.01, 13.33], [-7.02, 1.0, 15.49], [-7.11, 5.02, 15.49], [-4.89, 2.97, 16.23], [-5.2, 6.99, 16.23], [-6.68, 3.15, 18.44], [-7.44, 7.17, 18.44], [-5.43, 4.88, 18.48], [-4.66, 0.86, 18.48], [-7.22, 5.06, 20.69], [-6.9, 1.04, 20.69], [-5.09, 7.03, 21.43], [-5.0, 3.01, 21.43], [-7.02, 1.01, 23.58], [-7.11, 5.02, 23.58], [-4.89, 2.98, 24.32], [-5.2, 6.99, 24.32], [-6.67, 3.18, 26.63], [-7.48, 7.19, 26.64], [-5.41, 4.9, 26.66], [-4.64, 0.89, 26.62], [-7.29, 5.13, 28.79], [-6.79, 1.09, 28.76], [-5.18, 7.03, 29.54], [-4.89, 3.0, 29.77], [-2.3, 1.6, 43.2], [-4.72, 0.8, 43.17], [-3.11, 8.03, 41.18], [-3.92, 2.4, 40.71], [-3.91, 6.42, 39.09], [-4.72, 0.8, 38.5], [-3.1, 8.04, 36.55], [-3.92, 2.41, 36.52], [-2.3, 1.6, 34.58], [-4.73, 0.78, 33.99], [-3.12, 0.08, 32.35], [-5.46, 7.17, 31.91], [-5.52, 3.21, 43.2], [-7.95, 2.4, 43.17], [-6.34, 1.6, 41.18], [-7.14, 4.01, 40.71], [-7.14, 8.03, 39.09], [-7.95, 2.4, 38.5], [-6.34, 1.59, 36.55], [-7.14, 4.01, 36.52], [-5.54, 3.19, 34.57], [-7.97, 2.38, 33.93], [-6.37, 1.46, 32.37], [-0.73, 0.8, 31.81], [-0.68, 4.82, 43.2], [-3.11, 4.01, 43.17], [-1.49, 3.21, 41.18], [-2.3, 5.62, 40.71], [-2.3, 1.6, 39.09], [-3.11, 4.01, 38.5], [-1.49, 3.21, 36.56], [-2.29, 5.62, 36.52], [-0.67, 4.82, 34.58], [-3.11, 4.04, 34.04], [-1.57, 3.23, 32.42], [-4.0, 2.46, 32.01], [-3.91, 6.42, 43.2], [-6.34, 5.62, 43.17], [-4.72, 4.81, 41.18], [-5.53, 7.23, 40.71], [-5.53, 3.21, 39.09], [-6.34, 5.62, 38.5], [-4.72, 4.82, 36.56], [-5.53, 7.22, 36.52], [-3.91, 6.43, 34.59], [-6.33, 5.6, 33.97], [-4.67, 4.85, 32.38], [-7.16, 3.85, 31.9], [-7.14, 8.03, 43.2], [-1.49, 7.23, 43.17], [-7.95, 6.42, 41.18], [-0.69, 0.8, 40.71], [-0.69, 4.82, 39.09], [-1.49, 7.23, 38.5], [-7.95, 6.43, 36.55], [-0.69, 0.8, 36.52], [-7.15, 8.02, 34.57], [-1.46, 7.24, 33.91], [-7.85, 6.36, 32.3], [-2.21, 5.71, 32.0]], "relaxed_positions_A": [[-2.96, 1.01, 7.2], [-3.09, 5.04, 7.21], [-0.83, 2.97, 8.04], [-1.18, 6.99, 8.04], [-2.64, 3.16, 10.28], [-3.42, 7.18, 10.28], [-1.39, 4.87, 10.32], [-0.62, 0.85, 10.32], [-3.18, 5.05, 12.59], [-2.87, 1.04, 12.59], [-1.05, 7.02, 13.33], [-0.96, 3.01, 13.33], [-2.98, 1.0, 15.49], [-3.07, 5.02, 15.49], [-0.85, 2.97, 16.23], [-1.17, 6.99, 16.23], [-2.64, 3.15, 18.44], [-3.41, 7.17, 18.44], [-1.39, 4.88, 18.48], [-0.63, 0.86, 18.48], [-3.18, 5.06, 20.69], [-2.87, 1.04, 20.69], [-1.05, 7.03, 21.43], [-0.96, 3.01, 21.43], [-2.98, 1.01, 23.58], [-3.07, 5.02, 23.58], [-0.85, 2.98, 24.32], [-1.17, 6.99, 24.32], [-2.6, 3.14, 26.62], [-3.38, 7.17, 26.52], [-1.37, 4.9, 26.66], [-0.66, 0.9, 26.63], [-3.3, 5.11, 28.76], [-2.8, 1.08, 28.8], [-1.34, 6.94, 29.79], [-0.53, 2.77, 29.78], [-7.0, 1.01, 7.2], [-7.13, 5.04, 7.21], [-4.87, 2.97, 8.04], [-5.22, 6.99, 8.04], [-6.67, 3.16, 10.28], [-7.45, 7.18, 10.28], [-5.43, 4.87, 10.32], [-4.66, 0.85, 10.32], [-7.22, 5.05, 12.59], [-6.9, 1.04, 12.59], [-5.09, 7.02, 13.33], [-5.0, 3.01, 13.33], [-7.02, 1.0, 15.49], [-7.11, 5.02, 15.49], [-4.89, 2.97, 16.23], [-5.2, 6.99, 16.23], [-6.68, 3.15, 18.44], [-7.44, 7.17, 18.44], [-5.43, 4.88, 18.48], [-4.66, 0.86, 18.48], [-7.22, 5.06, 20.69], [-6.9, 1.04, 20.69], [-5.09, 7.03, 21.43], [-5.0, 3.01, 21.43], [-7.02, 1.01, 23.58], [-7.11, 5.02, 23.58], [-4.89, 2.98, 24.32], [-5.2, 6.99, 24.32], [-6.67, 3.19, 26.55], [-7.49, 7.19, 26.58], [-5.4, 4.9, 26.59], [-4.61, 0.88, 26.55], [-7.3, 5.16, 28.76], [-6.72, 1.1, 28.65], [-5.16, 7.04, 29.42], [-4.88, 2.97, 29.64], [-2.31, 1.59, 43.16], [-4.73, 0.79, 43.14], [-3.12, 8.02, 41.14], [-3.93, 2.4, 40.67], [-3.92, 6.42, 39.06], [-4.73, 0.79, 38.46], [-3.12, 8.03, 36.49], [-3.93, 2.4, 36.48], [-2.31, 1.58, 34.51], [-4.74, 0.77, 33.88], [-3.13, 0.05, 32.27], [-5.49, 7.18, 31.79], [-5.53, 3.2, 43.16], [-7.96, 2.4, 43.14], [-6.35, 1.59, 41.14], [-7.15, 4.01, 40.67], [-7.15, 8.02, 39.06], [-7.96, 2.4, 38.46], [-6.34, 1.59, 36.49], [-7.16, 4.0, 36.47], [-5.56, 3.19, 34.51], [-7.98, 2.39, 33.83], [-6.38, 1.47, 32.27], [-0.74, 0.78, 31.69], [-0.69, 4.81, 43.16], [-3.12, 4.01, 43.14], [-1.5, 3.2, 41.14], [-2.31, 5.61, 40.67], [-2.31, 1.59, 39.06], [-3.12, 4.0, 38.46], [-1.5, 3.2, 36.49], [-2.31, 5.62, 36.48], [-0.68, 4.81, 34.53], [-3.12, 4.02, 33.93], [-1.57, 3.21, 32.29], [-3.97, 2.45, 31.91], [-3.92, 6.42, 43.16], [-6.35, 5.61, 43.14], [-4.73, 4.81, 41.14], [-5.54, 7.22, 40.67], [-5.54, 3.2, 39.06], [-6.35, 5.61, 38.46], [-4.74, 4.81, 36.49], [-5.53, 7.21, 36.48], [-3.92, 6.42, 34.52], [-6.34, 5.61, 33.88], [-4.68, 4.85, 32.28], [-7.19, 3.87, 31.79], [-7.15, 8.02, 43.16], [-1.5, 7.22, 43.14], [-7.96, 6.42, 41.14], [-0.7, 0.79, 40.67], [-0.7, 4.81, 39.06], [-1.5, 7.22, 38.46], [-7.96, 6.41, 36.49], [-0.69, 0.79, 36.47], [-7.16, 8.03, 34.5], [-1.47, 7.23, 33.83], [-7.87, 6.36, 32.22], [-2.22, 5.66, 31.95]], "largest_force_eV_per_A": 0.028}, "notes_on_the_results": {"warnings": ["The Fermi level has reached r²SCAN's own conduction band, whose carriers hold it back, so the barriers are less sure. The edges are read just behind the relaxed atoms.", "A negative barrier's size isn't reliable, since the edges were corrected after the charge had settled, and the k-mesh misses the band's extremum. It means that there is little or no barrier, and that the other is about the gap."]}, "run_times": ["structure search with the learned potential PET-MAD and D3 (132 atoms): 141 s on 16 vCPUs (Intel Xeon).", "r²SCAN+rVV10 potentials and edges of a bulk crystal in our DFT code (12 atoms): 9 s on 16 vCPUs (AMD EPYC).", "HSE06 band edges of a bulk crystal in our DFT code (12 atoms): 29 s on 16 vCPUs (AMD EPYC).", "r²SCAN+rVV10 relaxation of a slab in our DFT code, 7 runs (60 to 132 atoms): 45 to 356 s each on 16 vCPUs (AMD EPYC, Intel Xeon).", "r²SCAN+rVV10 single point of a slab in our DFT code, 7 runs (60 to 132 atoms): 41 to 405 s each on 16 vCPUs (Intel Xeon)."]}